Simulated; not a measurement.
{"series": "Substitutional Ir at the prismatic ⟨a⟩ edge dislocation in hcp elements", "what_changes": "the host", "about": "These values are gathered from the members' own records, and the series may have further members that aren't given here. A pair of members is compared in the methods that have both. The methods disagree on it if two put it in opposite orders, each by more than any stated margin, and it's otherwise too close to tell if one is within that margin. Signs are counted likewise. A percentage is null where the mean size is within the margin. Agreement between methods doesn't show that they're right.", "quantities": [{"quantity": "the binding energy at the best place found, in eV (positive for attraction)", "methods_and_checks": ["Plane-wave PAW DFT, on periodic arrays of dislocations 1 to 4 nm apart. PBEsol relaxed the structures, or RPBE those of Fe, Co and Ni, and the other methods are single points. This kind of calculation narrowly missed its check against measurements. r²SCAN gave 9 of 13 bindings within a factor of 1.5 (median error 18%), while H in Al, N in Fe, O in Ta and Ag in Al were 36 to 70% too weak. Differences between like cases had 13 of 16 signs right, but a median error of 53%, where 50% was allowed. That covers only the hosts Al, Fe, Ni, Cu, Ag, Ta and W."], "members": [{"member": "Ti", "PBEsol": 1.0}, {"member": "Co", "note": "Its record lists doubts."}, {"member": "Zr"}, {"member": "Ru", "PBEsol": 0.05, "r²SCAN": 0.06, "RPBE": 0.05}]}]}